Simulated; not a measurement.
{"formula": "FrLuHgS3", "space_group": "Cmcm", "property": "band gap", "method": {"name": "HSE06, without phonons or spin–orbit coupling, but for the values that name the coupling", "program": "dft", "known_error": "In our tests on 150 semiconductors to which it gave 1 to 4 eV, HSE06 missed the measured gap by 0.3 eV on average, and was up to about 1 eV too narrow in ionic ones."}, "notes": ["The change that spin–orbit coupling makes to the gap is from HSE06 made self-consistent with it.", "The remaining notes are on the crystal's structure and ground state.", "Nearly all the compounds of Fr from which the hull is built are copies of like elements' compounds, so a missing competing phase is likelier than usual."], "structure": {"cell": {"a": 4.044, "b": 15.748, "c": 10.547}, "sites": [["Fr", "4c", 0, 0.2641, 0.25], ["Lu", "4a", 0, 0, 0], ["Hg", "4c", 0, 0.5574, 0.25], ["S", "4c", 0, 0.9497, 0.25], ["S", "8f", 0, 0.3856, 0.5339]], "relaxed_in": "r²SCAN+rVV10", "starting_structure": "a guess, made by putting other elements into a structure that a learned potential had relaxed, and scaling its cell"}, "values": {"band_gap_eV": 2.91, "gap_type": "direct", "valence_top_at": "Γ", "conduction_bottom_at": "Γ", "least_direct_gap_eV": 2.91, "band_gap_with_spin_orbit_eV": 2.89, "least_direct_gap_with_spin_orbit_eV": 2.89}, "ground_state": {"method": "r²SCAN+rVV10", "program": "dft", "energy_above_hull_meV_per_atom": 19, "band_gap_eV": 2.31, "band_gap_with_spin_orbit_eV": 2.29, "magnetic_order": "none"}, "run_times": {"this_property": ["HSE06 single point, 2 runs (12 atoms): 21 s (12 k-points) and 38 s (48 k-points) on 16 vCPUs (Intel Xeon).", "HSE06+SOC single point (12 atoms, 12 k-points): 3.8 min on 32 vCPUs (Intel Xeon).", "Together these used 2.3 vCPU-hours."]}}